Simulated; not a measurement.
{"material": "P4/nmm PrOBr(001) on Fdd2 Sr₃As₄(110)", "family": "junctions of semiconductors and insulators", "design": {"substrate": "Sr3As4", "film": "PrOBr", "fit": 1}, "method": "One abrupt interface between two stoichiometric slabs in vacuum, at 0 K, with the film strained to the substrate. Indices are on the axes of each space group's standard setting. Each crystal was relaxed beforehand in r²SCAN+rVV10 in VASP. The learned potential PET-MAD ranked its faces and endings, and with D3 chose the arrangement, and but for magnetic metals and some other magnets set the film's thinning and inner displacements and each slab's far face, which DFT holds as they are. r²SCAN+rVV10 in our DFT code (PAW, 480 eV, dipole correction) relaxed up to 6 Å on each side of the interface, and the same atoms of each slab alone, for up to three pairs of endings. The values are those of the pair with the highest work of separation less the cost of its two cuts, which is the potential's less what the bare slabs gain in DFT. Band edges are those of the unstrained bulk crystals in HSE06, plus any spin–orbit shift from r²SCAN in VASP, lined up by the atoms' potentials in each slab's middle, and followed to the interface along any field there.", "check_against_measurements": {"summary": "The valence offsets were compared with published measurements on 103 pairs, whatever face was measured, and the conduction offsets on 40, many of them derived from measured gaps. They were 0.91 and 0.93 eV off (root mean square). Half of the valence offsets were within 0.38 eV, but 19 missed by over 1 eV, and the worst by 3.9 eV. Sorted afterwards, those with a face that is said to be made neutral by a partly filled plane, or with a warning of a field, did no better than predicting no change, and those with a gap of over 6 eV were about 1.2 eV off. The work and the dipole are unchecked. About a fifth of the library was added after this comparison: most of its magnets, ordered alloys and semimetals, every crystal of over 24 atoms, and those with Pr, Nd or a noble gas.", "properties": {"valence offset": {"bar": "missed, with a mean error in a change of 0.92 eV, against a bar of 0.35 and 1.76 for predicting no change", "least_change_taken_as_resolved": "0.95 eV"}, "conduction offset": {"bar": "missed, with a mean error in a change of 0.70 eV, against a bar of 0.35 and 1.42 for predicting no change", "least_change_taken_as_resolved": "0.95 eV"}}}, "known_limit": "Our DFT code often warns that a k-mesh, which is shifted off Γ, lacks the crystal's symmetry. For 107 bulk crystals with that warning, the HSE06 gaps were within 0.1 eV of VASP's. Its effect on the slabs is untested.", "warnings": ["The 4f electrons of Pr are held in the core, as for a trivalent atom, by pslibrary's PAW files with an added f projector that was set by agreement with VASP.", "In real PrOBr, 4f levels can lie inside this gap, which may then be narrower by over 1 eV, with a higher valence edge, and neither code has them.", "Nothing tests how far the two crystals would react in time, or whether this interface could be grown. Other faces, endings or oxygen contents can give very different values."], "caution": "Some of these results are doubtful; see the notes after them.", "substrate": {"formula": "Sr3As4", "space_group": "Fdd2", "lattice_lengths_A": [14.872, 17.891, 5.984], "face": "(110)", "cells_in_the_ending": 1, "outer_planes_before_relaxing": "As, Sr₂ at 0.9 Å, As₃ at 1.8 Å, Sr₂ at 2.8 Å (the cut goes through a plane of As₂, and leaves it partly filled, with As)", "on_the_relaxed_bare_face": "each element's outermost atom lies at a depth of 0.0 Å for As and 0.8 Å for Sr", "hse06_gap_eV": 1.13, "r2scan_rvv10_gap_without_spin_orbit_coupling_eV": 0.83, "spin_orbit_coupling_included": true, "bare_ionisation_energy_eV": 4.06, "bare_electron_affinity_eV": 2.93}, "film": {"formula": "PrOBr", "space_group": "P4/nmm", "lattice_lengths_A": [4.102, 4.102, 7.367], "face": "(001)", "cells_in_the_ending": 1, "outer_planes_before_relaxing": "Br, Pr at 1.5 Å, O₂ at 2.7 Å", "on_the_relaxed_bare_face": "each element's outermost atom lies at a depth of 0.0 Å for Br, 1.6 Å for Pr and 2.7 Å for O", "note": "The lattice lengths are the unstrained crystal's, and the bare levels the strained film's.", "hse06_gap_eV": 5.38, "r2scan_rvv10_gap_without_spin_orbit_coupling_eV": 4.8, "spin_orbit_coupling_included": true, "bare_ionisation_energy_eV": 7.75, "bare_electron_affinity_eV": 2.37}, "fit": "4 cells of PrOBr(001) on 1 of Sr₃As₄(110), with [110] along [001], in 69.6 Å² and 128 atoms; the film is strained by +3.1% and +0.2% in the plane and −2.3% along its normal", "values": {"valence_offset_eV": -3.09, "conduction_offset_eV": 1.16, "work_of_separation_J_per_m2": 0.41, "shortest_distance_across_A": 3.05, "interface_dipole_eV": 0.6, "alignment": "straddling (type I), with the lower conduction edge in Sr₃As₄ and the higher valence edge in Sr₃As₄"}, "standard_errors": {}, "definitions": {"valence_offset_eV": "The film's valence edge less the substrate's.", "conduction_offset_eV": "The film's conduction edge less the substrate's.", "work_of_separation_J_per_m2": "The energy to part the interface into two relaxed slabs, with the film still strained.", "shortest_distance_across_A": "The shortest distance between an atom of the substrate and one of the film.", "interface_dipole_eV": "How far joining raises the film's levels against the substrate's, from where a common vacuum level puts them."}, "search": ["the learned potential PET-MAD, with D3's dispersion, relaxed 32 placings, and has a work of separation of 0.48 J/m² for this one", "Sr₃As₄ ends, before relaxing and in one cell of its face, in As, Sr₂ at 0.9 Å, As₃ at 1.8 Å, Sr₂ at 2.8 Å (the cut goes through a plane of As₂, and leaves it partly filled, with As)", "PrOBr ends, before relaxing and in one cell of its face, in Br, Pr at 1.5 Å, O₂ at 2.7 Å", "the potential has no spin, and was given La in place of Pr"], "other_endings": [], "bonding": "shortest distance across 3.05 Å (Br–Sr, the film's atom first); contacts within 1.17 times their covalent radii and 0.7 Å of both atoms' shortest: Br–Sr 2.9 per nm² at 3.05–3.08 Å, Pr–As 1.4 per nm² at 3.43 Å", "structure": {"cell_A": [[5.984, 0.0, 0.0], [0.0, 11.632, 0.0], [0.0, 0.0, 60.48]], "symbols": "As Sr Sr As As As Sr Sr As As As Sr Sr As As Sr Sr As As As Sr Sr As As As Sr Sr As As Sr Sr As As As Sr Sr As As As Sr Sr As As Sr Sr As As As Sr Sr As As As Sr Sr As Br Pr O O Pr Br Br Pr O O Pr Br Br Pr O O Pr Br Br Pr O O Pr Br Br Pr O O Pr Br Br Pr O O Pr Br Br Pr O O Pr Br Br Pr O O Pr Br Br Pr O O Pr Br Br Pr O O Pr Br Br Pr O O Pr Br Br Pr O O Pr Br", "substrate_atoms": 56, "positions_from_the_learned_potential_A": [[0.09, 8.87, 7.93], [1.34, 6.18, 8.78], [5.9, 0.09, 8.9], [5.95, 3.26, 9.49], [4.44, 5.22, 9.61], [1.7, 9.26, 9.71], [2.99, 2.77, 10.8], [4.56, 8.39, 10.62], [1.56, 7.59, 11.64], [4.31, 0.03, 11.48], [0.03, 1.85, 11.62], [5.82, 4.96, 12.52], [1.34, 10.7, 12.59], [5.87, 7.98, 13.43], [2.88, 4.15, 13.57], [4.34, 1.41, 14.43], [2.84, 7.19, 14.48], [3.01, 10.29, 15.35], [1.39, 0.53, 15.4], [4.5, 4.54, 15.41], [0.01, 9.51, 16.36], [1.5, 3.69, 16.36], [4.5, 2.84, 17.32], [1.39, 6.85, 17.33], [3.01, 8.72, 17.37], [2.84, 0.19, 18.25], [4.34, 5.97, 18.3], [2.88, 3.23, 19.15], [5.87, 11.03, 19.29], [1.35, 8.29, 20.15], [5.83, 2.43, 20.19], [0.01, 5.54, 21.07], [4.38, 7.41, 21.12], [1.51, 11.42, 21.13], [3.0, 4.75, 22.08], [4.5, 10.57, 22.08], [1.51, 9.72, 23.04], [4.38, 2.1, 23.05], [0.01, 3.97, 23.09], [5.83, 7.07, 23.97], [1.35, 1.22, 24.02], [5.87, 10.11, 24.87], [2.88, 6.28, 24.96], [4.32, 3.55, 25.87], [2.84, 9.31, 25.91], [3.01, 0.79, 26.8], [1.29, 2.6, 26.94], [4.52, 6.66, 26.78], [5.96, 11.5, 27.69], [1.52, 5.9, 27.75], [4.64, 5.04, 28.74], [1.45, 9.03, 28.74], [2.93, 10.98, 28.9], [2.85, 2.52, 29.58], [4.34, 8.13, 29.68], [2.93, 5.48, 30.39], [0.43, 8.56, 52.55], [0.44, 5.66, 50.97], [4.92, 7.11, 49.79], [1.93, 7.11, 49.79], [0.44, 8.56, 48.6], [0.43, 5.65, 47.11], [0.43, 8.56, 45.16], [0.43, 5.65, 43.69], [4.92, 7.11, 42.54], [1.93, 7.11, 42.54], [0.43, 8.56, 41.39], [0.43, 5.65, 39.92], [0.43, 8.56, 37.96], [0.43, 5.65, 36.47], [4.91, 7.11, 35.28], [1.94, 7.11, 35.27], [0.43, 8.58, 34.18], [0.38, 5.71, 32.55], [0.43, 2.74, 52.55], [0.44, 11.47, 50.97], [4.92, 1.29, 49.79], [1.93, 1.29, 49.79], [0.44, 2.75, 48.6], [0.43, 11.47, 47.11], [0.43, 2.74, 45.16], [0.43, 11.47, 43.69], [4.92, 1.29, 42.54], [1.93, 1.29, 42.54], [0.43, 2.74, 41.39], [0.43, 11.47, 39.92], [0.43, 2.74, 37.96], [0.44, 11.47, 36.56], [4.93, 1.29, 35.34], [1.92, 1.29, 35.34], [0.43, 2.72, 34.18], [0.42, 11.5, 32.46], [3.43, 11.47, 52.55], [3.43, 8.56, 50.97], [1.93, 10.02, 49.79], [4.93, 10.01, 49.79], [3.43, 11.47, 48.6], [3.43, 8.56, 47.11], [3.43, 11.47, 45.16], [3.43, 8.56, 43.69], [1.93, 10.01, 42.54], [4.92, 10.01, 42.54], [3.42, 11.47, 41.39], [3.43, 8.56, 39.92], [3.43, 11.47, 37.96], [3.43, 8.53, 36.53], [1.93, 10.01, 35.33], [4.93, 10.01, 35.34], [3.43, 11.46, 34.22], [3.47, 8.71, 32.57], [3.43, 5.65, 52.55], [3.43, 2.75, 50.97], [1.93, 4.2, 49.79], [4.93, 4.2, 49.79], [3.43, 5.65, 48.6], [3.43, 2.74, 47.11], [3.43, 5.65, 45.16], [3.43, 2.75, 43.69], [1.93, 4.2, 42.54], [4.92, 4.2, 42.54], [3.42, 5.65, 41.39], [3.43, 2.74, 39.92], [3.43, 5.65, 37.96], [3.42, 2.77, 36.53], [1.94, 4.2, 35.26], [4.9, 4.19, 35.27], [3.42, 5.66, 34.05], [3.45, 2.52, 32.58]], "relaxed_positions_A": [[0.09, 8.87, 7.93], [1.34, 6.18, 8.78], [5.9, 0.09, 8.9], [5.95, 3.26, 9.49], [4.44, 5.22, 9.61], [1.7, 9.26, 9.71], [2.99, 2.77, 10.8], [4.56, 8.39, 10.62], [1.56, 7.59, 11.64], [4.31, 0.03, 11.48], [0.03, 1.85, 11.62], [5.82, 4.96, 12.52], [1.34, 10.7, 12.59], [5.87, 7.98, 13.43], [2.88, 4.15, 13.57], [4.34, 1.41, 14.43], [2.84, 7.19, 14.48], [3.01, 10.29, 15.35], [1.39, 0.53, 15.4], [4.5, 4.54, 15.41], [0.01, 9.51, 16.36], [1.5, 3.69, 16.36], [4.5, 2.84, 17.32], [1.39, 6.85, 17.33], [3.01, 8.72, 17.37], [2.84, 0.19, 18.25], [4.34, 5.97, 18.3], [2.88, 3.23, 19.15], [5.87, 11.03, 19.29], [1.35, 8.29, 20.15], [5.83, 2.43, 20.19], [0.01, 5.54, 21.07], [4.38, 7.41, 21.12], [1.51, 11.42, 21.13], [3.0, 4.75, 22.08], [4.5, 10.57, 22.08], [1.51, 9.72, 23.04], [4.38, 2.1, 23.05], [0.01, 3.97, 23.09], [5.83, 7.07, 23.97], [1.35, 1.22, 24.02], [5.87, 10.11, 24.87], [2.88, 6.28, 24.97], [4.34, 3.56, 25.87], [2.83, 9.29, 25.93], [3.01, 0.77, 26.82], [1.31, 2.59, 26.95], [4.53, 6.63, 26.81], [5.98, 11.5, 27.7], [1.56, 5.88, 27.8], [4.69, 5.0, 28.8], [1.43, 9.01, 28.81], [2.93, 10.96, 28.93], [2.9, 2.52, 29.54], [4.34, 8.1, 29.64], [2.97, 5.43, 30.49], [0.45, 8.56, 52.41], [0.45, 5.66, 50.82], [4.94, 7.11, 49.64], [1.95, 7.11, 49.65], [0.45, 8.56, 48.46], [0.45, 5.65, 46.97], [0.45, 8.56, 45.02], [0.45, 5.65, 43.55], [4.93, 7.1, 42.39], [1.94, 7.11, 42.4], [0.45, 8.56, 41.24], [0.45, 5.65, 39.78], [0.45, 8.56, 37.82], [0.44, 5.65, 36.26], [4.92, 7.12, 35.16], [1.96, 7.11, 35.14], [0.44, 8.58, 34.06], [0.35, 5.74, 32.53], [0.45, 2.74, 52.41], [0.45, 11.47, 50.82], [4.94, 1.29, 49.64], [1.95, 1.29, 49.65], [0.45, 2.75, 48.46], [0.45, 11.47, 46.97], [0.45, 2.74, 45.02], [0.45, 11.47, 43.55], [4.93, 1.29, 42.39], [1.94, 1.29, 42.4], [0.45, 2.74, 41.24], [0.45, 11.47, 39.78], [0.45, 2.74, 37.82], [0.45, 11.46, 36.42], [4.95, 1.29, 35.26], [1.94, 1.29, 35.25], [0.44, 2.7, 34.08], [0.45, 11.52, 32.44], [3.44, 11.46, 52.41], [3.44, 8.56, 50.82], [1.95, 10.01, 49.64], [4.94, 10.01, 49.65], [3.44, 11.47, 48.46], [3.44, 8.56, 46.97], [3.44, 11.47, 45.02], [3.44, 8.56, 43.55], [1.94, 10.01, 42.39], [4.93, 10.01, 42.4], [3.44, 11.47, 41.24], [3.44, 8.56, 39.78], [3.44, 11.47, 37.82], [3.44, 8.52, 36.36], [1.94, 10.01, 35.23], [4.95, 10.01, 35.25], [3.45, 11.46, 34.13], [3.51, 8.77, 32.52], [3.44, 5.65, 52.41], [3.44, 2.75, 50.82], [1.95, 4.2, 49.64], [4.94, 4.2, 49.65], [3.44, 5.65, 48.46], [3.44, 2.74, 46.97], [3.44, 5.65, 45.02], [3.44, 2.75, 43.55], [1.94, 4.2, 42.39], [4.93, 4.2, 42.4], [3.44, 5.65, 41.24], [3.44, 2.74, 39.78], [3.44, 5.65, 37.82], [3.43, 2.78, 36.36], [1.95, 4.19, 35.12], [4.91, 4.19, 35.14], [3.43, 5.66, 33.88], [3.49, 2.45, 32.53]], "largest_force_eV_per_A": 0.061}, "notes_on_the_results": {"warnings": ["Sr₃As₄'s bare levels, and so the dipole, are those of its partly filled plane, and may be far from a real surface's. So may the line-up, where the crystals hardly bond."]}, "run_times": ["structure search with the learned potential PET-MAD and D3 (128 atoms): 108 s on 16 vCPUs (Intel Xeon).", "r²SCAN+rVV10 potentials and edges of a bulk crystal in our DFT code, 2 runs (6 to 14 atoms): 11 to 22 s each on 16 vCPUs (AMD EPYC).", "HSE06 band edges of a bulk crystal in our DFT code (14 atoms): 25 s on 16 vCPUs (AMD EPYC).", "HSE06 band edges of a bulk crystal in our DFT code (6 atoms): 23 s on 16 vCPUs (AMD EPYC).", "r²SCAN+rVV10 relaxation of a slab in our DFT code, 3 runs (56 to 128 atoms): 72 to 772 s each on 16 vCPUs (AMD EPYC).", "r²SCAN+rVV10 single point of a slab in our DFT code, 3 runs (56 to 128 atoms): 53 to 182 s each on 16 vCPUs (AMD EPYC, Intel Xeon)."]}